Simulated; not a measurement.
{"property": "ideal tensile strength", "host": "VAl3", "host_structure": "D0₂₂", "load": "tension along [1 1 0]", "series": ["Ideal strengths of D0₂₂ VAl3", "The ideal strength of D0₂₂ crystals in tension along [1 1 0]"], "definition": "The crystal is stretched along [1 1 0], which is z, with its atoms and the other five stresses relaxed. The x axis is along [0 0 1]. The ideal strength is the first peak of the true stress against the engineering strain, along a path that keeps the cell's periodicity and the symmetry that the load leaves. It is an upper bound for a crystal with no defects, and real ones usually fail far below it.", "method": "r²SCAN, PBEsol and RPBE each relaxed the crystal and followed its own path, in VASP 6.6.1 (a patched build), in a cell of 4 atoms with 3,087 k-points and Methfessel–Paxton smearing of 0.2 eV. All values are from plane waves to 600 eV and the PAW datasets V_sv_GW and Al. Stresses were corrected for the basis's Pulay stress. An optimiser of ours relaxed whatever the load's symmetry leaves free, until what was left should change the stress by about 1% or 0.02 GPa, though a point, even the peak, can be some 6% high where the crystal is about to give way. The highest point was then nudged, within that symmetry, and relaxed again more tightly. A fall of under 2% or 0.12 GPa isn't counted as a peak. The peak is the highest calculated point, so its strain can be off by half a step, and its stress can be about 2% low. The runs had no spin, and at the highest stress a start from parallel moments found no lower state. r²SCAN's path was tested near its highest stress, and further back if it was unstable there. The test took the phonons by finite displacements (Phonopy), at the 8 wavevectors of a supercell of 32 atoms with 128 k-points, and long waves in every direction from the elastic constants under that stress. It misses instabilities at other wavevectors, and any that has healed by that strain. Wavevectors are in the conventional cell's reciprocal vectors. There is no spin–orbit coupling, zero-point motion or temperature.", "known_errors": "On the cases calculated so far, the main method missed its check against published measurements, most of them taken from abstracts or at second hand: the limit in tension should be at least the strength of the best whiskers, nanowires and sheets, and was 2.4 times that at the median of 31 axes. But it was over 10% below in 5, mostly fcc metals along [1 1 0], whose measurements are themselves doubtful. Over all, the order was right in 84% of the pairs whose measurements differ by over 30%. In a sample of cases, a finer k-mesh with less smearing moved most peaks by under 1%, but several metals' by up to 7%. Where a curve pauses, the mesh can also decide whether that pause counts as the first peak, and so change the value severalfold. Single points in a second code, our DFT code, on the same structures gave most peak stresses within 2%, and all over 1 GPa within 6%. A metal's first slope is less certain than its peak. ", "peak_stress_GPa": {"r2SCAN": 25.5, "PBEsol": 24.1, "RPBE": 21.5}, "agreement": "The methods span 4 GPa, or 17% of their mean size.", "strain_at_the_peak_percent": {"r2SCAN": 17.5, "PBEsol": 17.5, "RPBE": 17.5}, "how_the_path_ends": {"r2SCAN, PBEsol and RPBE": "The stress passes through a smooth peak."}, "earlier_instability": "In r²SCAN no tested phonon or long wave is clearly unstable at a strain of 15.0%, where the stress is 96% of its highest.", "peak_stress_over_modulus_under_this_load_r2SCAN": 0.081, "unstrained_crystal": {"space_group": "I4/mmm (139)", "conventional_cell_to_which_the_indices_refer": {"r2SCAN": {"a_ang": 3.742, "c_ang": 8.234}, "PBEsol": {"a_ang": 3.74, "c_ang": 8.25}, "RPBE": {"a_ang": 3.794, "c_ang": 8.362}}, "modulus_under_this_load_from_the_elastic_constants_r2SCAN_GPa": 313, "the_same_from_a_parabola_through_the_path's_first_three_points_r2SCAN_GPa": 313, "structure_r2SCAN": {"cell_ang": [[4.117, -2.646, 0.0], [4.117, 2.646, 0.0], [-4.117, 0.0, 2.646]], "atoms_ang": ["V 0.000 0.000 0.000", "Al 4.117 0.000 0.000", "Al 2.059 -1.323 1.323", "Al 2.059 1.323 1.323"]}}, "path_r2SCAN": {"columns": ["strain_percent", "stress_GPa", "energy_meV_per_atom", "volume_change_percent", "strain_along_x_percent", "strain_along_y_percent", "the_V–Al_bond_that_stretches_most_ang"], "rows": ["0.0 | -0.01 | 0.0 | 0.0 | 0.0 | 0.0 | 2.646", "1.0 | 2.99 | 1.4 | 0.8 | -0.2 | -0.1 | 2.672", "2.5 | 7.03 | 8.1 | 1.9 | -0.4 | -0.1 | 2.712", "5.0 | 12.6 | 30.3 | 3.8 | -0.9 | -0.3 | 2.778", "7.5 | 17.0 | 63.3 | 5.7 | -1.3 | -0.4 | 2.844", "10.0 | 20.4 | 104.8 | 7.5 | -1.8 | -0.5 | 2.911", "12.5 | 22.8 | 152.3 | 9.3 | -2.3 | -0.5 | 2.977", "15.0 | 24.5 | 204.0 | 11.0 | -2.9 | -0.6 | 3.043", "17.5 | 25.5 | 258.3 | 12.5 | -3.6 | -0.7 | 3.109", "20.0 | 25.3 | 313.0 | 13.8 | -4.5 | -0.7 | 3.175", "22.5 | 23.8 | 365.0 | 14.6 | -5.7 | -0.8 | 3.241"]}, "tests_of_stability_r2SCAN": {"columns": ["strain_percent", "lowest_phonon", "stiffness_of_the_softest_long_wave_GPa"], "rows": ["15.0 | 3.04 THz at q = (0.5, -0.5, 0) | 32.4"]}, "path_PBEsol_strain_percent_and_stress_GPa": "0.0 0.0; 1.0 2.87; 2.5 6.71; 5.0 12.0; 7.5 16.2; 10.0 19.3; 12.5 21.7; 15.0 23.3; 17.5 24.1; 20.0 24.0; 22.5 22.5", "path_RPBE_strain_percent_and_stress_GPa": "0.0 0.0; 1.0 2.59; 2.5 6.06; 5.0 10.8; 7.5 14.6; 10.0 17.4; 12.5 19.5; 15.0 20.9; 17.5 21.5; 20.0 21.3; 22.5 19.9", "at_the_highest_stress_r2SCAN": {"space_group": "Fmmm (69)", "stresses_xx_yy_zz_yz_xz_xy_GPa_tension_positive": [0.0, 0.0, 25.5, 0.0, 0.0, 0.0], "bonds_in_the_cell_with_their_lengths_unstrained_and_here_ang": ["2 V–Al: 2.65 to 3.11", "2 Al–Al: 2.65 to 3.11", "8 V–Al: 2.78 to 2.84", "8 Al–Al: 2.78 to 2.84", "2 V–Al: 2.65 to 2.63", "2 Al–Al: 2.65 to 2.63"], "structure": {"cell_ang": [[3.969, -2.628, 0.0], [3.969, 2.628, 0.0], [-3.969, 0.0, 3.109]], "atoms_ang": ["V 0.000 0.000 0.000", "Al 3.969 0.000 0.000", "Al 1.985 -1.314 1.554", "Al 1.985 1.314 1.554"]}}, "run_times": ["r²SCAN relaxation of the crystal, in VASP (4 atoms): 1,114 s on 16 vCPUs (AMD EPYC).", "r²SCAN relaxations along the path, in VASP, 2 runs (4 atoms): 1,039 to 1,209 s each on 16 vCPUs (AMD EPYC, Intel Xeon).", "r²SCAN single point at the peak, and a trial of moments, in VASP (4 atoms): 513 s on 16 vCPUs (AMD EPYC).", "r²SCAN phonons and stiffness of the unstrained crystal, in VASP (32 atoms): 4,543 s on 32 vCPUs (AMD EPYC).", "r²SCAN phonons and stiffness of the strained crystal, in VASP (32 atoms): 6,657 s on 32 vCPUs (AMD EPYC).", "PBEsol relaxation of the crystal, in VASP (4 atoms): 89 s on 16 vCPUs (AMD EPYC).", "PBEsol relaxations along the path, in VASP (4 atoms): 621 s on 16 vCPUs (AMD EPYC).", "RPBE relaxation of the crystal, in VASP (4 atoms): 99 s on 16 vCPUs (AMD EPYC).", "RPBE relaxations along the path, in VASP (4 atoms): 566 s on 16 vCPUs (Intel Xeon)."]}